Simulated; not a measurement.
{"property": "how strain changes a point defect's energies", "host": "germanium", "formula": "Ge", "defect": "a vacancy of Ge", "symbol": "v_Ge", "method": "Plane-wave PAW DFT, in a supercell of 256 sites with one k-point away from Γ, Gaussian smearing of 0.01 eV and no symmetry, at 0 K and without vibrations, dispersion or spin–orbit coupling. Each charge starts from its own lowest site, structure and spin, which a search of many sites, rebonded shapes and random moves had found in r²SCAN and HSE06, without strain and with an older build. Other low shapes or spins were tried again here, and any that came lower was taken. HSE06 relaxed the atoms to 0.005 eV/Å without strain, and to 0.01 at each strain of the series. DD-r²SCAN and r²SCAN each moved the atoms again, without strain. Each method has its own lattice and elastic constants, and its cutoff's middle is 390 eV in HSE06, 450 eV in DD-r²SCAN and 450 eV in r²SCAN. DD-r²SCAN is a dielectric-dependent global hybrid on r²SCAN, whose 5.8% of exact exchange is the inverse of r²SCAN's optical permittivity. Each relaxed cell was searched for lower electronic states, with an open shell's net spin held. A strained one starts from the unstrained structure and magnetic order, so another form may come lower under strain. Dipoles come from the stress less the perfect supercell's, averaged over the defect's own symmetry. Charged formation energies have Kumagai and Oba's correction, with r²SCAN's static permittivity and its slope in the strain. Their dipoles take the band edge's own slope, in place of the program's estimated offset.", "known_error": "Against measurements, and as a share of their mean size, HSE06 missed the volumes of 12 dopants in Si, Ge, GaAs and diamond by 20% on average, the pressure shifts of 16 levels in Si, Ge, GaAs and InP by 19%, and the traceless dipoles of 6 defects in Si and diamond by 26%, with every clear sign right. Most of those levels' shifts are largely the band's own. No other host was checked, and so no oxide or nitride.", "definitions": "Strain and stress are positive in tension. The conventional cell's a lies along x and its b in the plane of x and y, and tensors are listed as xx, yy, zz, yz, xz and xy. The elastic dipole is minus the formation energy's slope in the strain, with the atoms' chemical potentials fixed. The relaxation volume is that energy's slope in the pressure, where 1 Å³ is 6.24 meV/GPa. It's the crystal's change of volume at a fixed number of sites. An atom's listed neighbours are only its nearest, and may leave out bonds that are over about a tenth longer. So these volumes and the series leave out the new site that a vacancy's atom may take elsewhere, which its formation volume and enthalpy would include. A charged defect's values depend on where its electrons go, and have the Fermi level tied to the valence band's top unless they name the conduction band. Where a strain splits either edge, dipoles and slopes take its mean, while the series takes the highest valence state and the lowest conduction one. Germanium's gap and conduction edge are taken at L, as in the real crystal, though a method can put Γ lower. Under biaxial strain the crystal is a film on the named plane with a free face, and under uniaxial stress a bar along the named direction with free sides, both by linear elasticity. Slopes are for the printed orientation under each equivalent plane or direction. The series takes at each sign the one that lowers the energy most, as if the defect could turn. Each charge is oriented and turned by itself, so the difference of two charges' printed slopes needn't be a level's.", "notes": ["In this host relaxation volumes, and the slopes that follow from them, depend on the supercell's size. In r²SCAN a larger supercell changed 9 of 13 tested states' relaxation volumes in this host by 12 to 36%.", "At the charge 0: Another spin lay close in the search, so the spin is uncertain.", "At the charge -1: Another spin lay close in the search, so the spin is uncertain.", "At the charge -2: Another spin lay close in the search, so the spin is uncertain.", "By the search it can also take the charge -4 and -3, at which it wasn't strained."], "host_crystal": {"space_group": "Fd-3m", "a_b_c_Å": {"HSE06": [5.686, 5.686, 5.686], "DD-r²SCAN": [5.667, 5.667, 5.667], "r²SCAN": [5.676, 5.676, 5.676]}, "volume_per_atom_Å3": {"HSE06": 22.98, "DD-r²SCAN": 22.75, "r²SCAN": 22.86}, "bulk_modulus_GPa": {"HSE06": 72, "DD-r²SCAN": 74, "r²SCAN": 72}, "elastic_constants_in_HSE06_GPa": {"C11": 128, "C12": 44, "C44": 68}, "band_gap_eV": {"HSE06": 0.74, "DD-r²SCAN": 0.67, "r²SCAN": 0.43}, "gap_under_pressure_meV_per_GPa": {"HSE06": 50.6, "DD-r²SCAN": 48.3, "r²SCAN": 46.5}, "dipole_to_add_per_unit_charge_for_the_conduction_band_in_HSE06_eV": [3.7, 3.7, 3.7, 0.0, 0.0, 0.0]}, "states": [{"charge": 0, "net_spin_μB": 0, "structure_in_HSE06": {"point_group_within_0.04_Å": "-42m", "in_words": "A site of Ge, which in the perfect crystal has 4 neighbours at a mean 2.46 Å, is empty, with 4 Ge at 2.13 Å from its middle. The host's other largest moves are Ge by 0.42 Å, Ge by 0.42 Å, Ge by 0.42 Å and Ge by 0.42 Å.", "nearest_atoms_Å": ["Ge 1.13 1.13 -1.41", "Ge -1.13 -1.13 -1.41", "Ge -1.13 1.13 1.41", "Ge 1.13 -1.13 1.41"]}, "elastic_dipole_eV": {"HSE06": [-14.6, -14.6, 0.4, 0.0, 0.0, 0.0], "DD-r²SCAN": [-13.7, -13.7, 0.4, 0.0, 0.0, 0.0], "r²SCAN": [-13.2, -13.2, -0.1, 0.0, 0.0, 0.0]}, "relaxation_volume_Å3": {"HSE06": -21.2, "DD-r²SCAN": -19.6, "r²SCAN": -19.7}, "slopes_of_the_formation_energy": {"meV_per_%_of_biaxial_strain": {"(0 0 1)": {"HSE06": 294, "DD-r²SCAN": 277, "r²SCAN": 263}, "(0 1 0), (1 0 0)": {"HSE06": 40, "DD-r²SCAN": 38, "r²SCAN": 41}}, "meV_per_%_of_strain_under_uniaxial_stress": {"[1 1 0], [1 -1 0]": {"HSE06": 144, "DD-r²SCAN": 136, "r²SCAN": 129}, "[1 0 -1], [0 1 1], [1 0 1], [0 1 -1]": {"HSE06": 20, "DD-r²SCAN": 19, "r²SCAN": 20}}}}, {"charge": -1, "net_spin_μB": 3, "structure_in_HSE06": {"point_group_within_0.04_Å": "-43m", "in_words": "A site of Ge, which in the perfect crystal has 4 neighbours at a mean 2.46 Å, is empty, with 4 Ge at 2.15 Å from its middle. The host's other largest moves are Ge by 0.31 Å, Ge by 0.31 Å, Ge by 0.31 Å and Ge by 0.31 Å. The largest moments, in μB, are 0.29 on Ge, 0.29 on Ge, 0.29 on Ge and 0.29 on Ge.", "nearest_atoms_Å": ["Ge -1.24 -1.24 -1.24", "Ge 1.24 -1.24 1.24", "Ge -1.24 1.24 1.24", "Ge 1.24 1.24 -1.24"]}, "elastic_dipole_eV": {"HSE06": [-7.2, -7.2, -7.2, 0.0, 0.0, 0.0], "DD-r²SCAN": [-7.1, -7.1, -7.1, 0.0, 0.0, 0.0], "r²SCAN": [-7.3, -7.3, -7.3, 0.0, 0.0, 0.0]}, "relaxation_volume_Å3": {"HSE06": -16.0, "DD-r²SCAN": -15.4, "r²SCAN": -16.4}, "relaxation_volume_with_the_Fermi_level_at_the_conduction_band_Å3": {"HSE06": -24.1, "DD-r²SCAN": -23.1, "r²SCAN": -23.9}, "slopes_of_the_formation_energy": {"meV_per_%_of_biaxial_strain": {"(0 0 1), (0 1 0), (1 0 0)": {"HSE06": 94, "DD-r²SCAN": 92, "r²SCAN": 96}}, "meV_per_%_of_strain_under_uniaxial_stress": {"[1 1 0], [1 -1 0], [1 0 -1], [0 1 1], [1 0 1], [0 1 -1]": {"HSE06": 46, "DD-r²SCAN": 45, "r²SCAN": 47}}}}, {"charge": -2, "net_spin_μB": 2, "structure_in_HSE06": {"point_group_within_0.04_Å": "-42m", "in_words": "A site of Ge, which in the perfect crystal has 4 neighbours at a mean 2.46 Å, is empty, with 4 Ge at 2.06 Å from its middle. The host's other largest moves are Ge by 0.42 Å, Ge by 0.42 Å, Ge by 0.42 Å and Ge by 0.42 Å. The largest moments, in μB, are 0.18 on Ge, 0.17 on Ge, 0.17 on Ge and 0.17 on Ge.", "nearest_atoms_Å": ["Ge 1.14 -1.28 1.14", "Ge -1.14 -1.28 -1.14", "Ge 1.14 1.28 -1.14", "Ge -1.14 1.28 1.14"]}, "elastic_dipole_eV": {"HSE06": [-10.7, -3.4, -10.7, 0.0, 0.0, 0.0], "DD-r²SCAN": [-10.5, -3.2, -10.5, 0.0, 0.0, 0.0], "r²SCAN": [-10.3, -3.5, -10.3, 0.0, 0.0, 0.0]}, "relaxation_volume_Å3": {"HSE06": -18.3, "DD-r²SCAN": -17.5, "r²SCAN": -17.9}, "relaxation_volume_with_the_Fermi_level_at_the_conduction_band_Å3": {"HSE06": -34.5, "DD-r²SCAN": -32.9, "r²SCAN": -32.8}, "slopes_of_the_formation_energy": {"meV_per_%_of_biaxial_strain": {"(0 0 1), (1 0 0)": {"HSE06": 66, "DD-r²SCAN": 64, "r²SCAN": 66}, "(0 1 0)": {"HSE06": 190, "DD-r²SCAN": 187, "r²SCAN": 181}}, "meV_per_%_of_strain_under_uniaxial_stress": {"[1 1 0], [1 -1 0], [0 1 1], [0 1 -1]": {"HSE06": 32, "DD-r²SCAN": 31, "r²SCAN": 32}, "[1 0 -1], [1 0 1]": {"HSE06": 93, "DD-r²SCAN": 92, "r²SCAN": 89}}}}], "levels": [{"transition": "(0/-1)", "above_the_valence_band_eV": {"HSE06": 0.16, "DD-r²SCAN": 0.11, "r²SCAN": 0.06}, "growth_of_its_distance_from_the_valence_band_meV_per_GPa": {"HSE06": 33, "DD-r²SCAN": 26, "r²SCAN": 20}, "growth_of_its_distance_from_the_conduction_band_meV_per_GPa": {"HSE06": 18, "DD-r²SCAN": 22, "r²SCAN": 26}}, {"transition": "(-1/-2)", "above_the_valence_band_eV": {"HSE06": 0.44, "DD-r²SCAN": 0.4, "r²SCAN": 0.28}, "growth_of_its_distance_from_the_valence_band_meV_per_GPa": {"HSE06": -14, "DD-r²SCAN": -13, "r²SCAN": -9}, "growth_of_its_distance_from_the_conduction_band_meV_per_GPa": {"HSE06": 65, "DD-r²SCAN": 61, "r²SCAN": 56}}], "agreement_of_the_methods": "Each of the defect's volumes and slopes has 3 methods. Of the 19 that aren't close to zero, they agree on every sign, and their range is a median 6% of the largest size. They agree on the order of the charges' volumes.", "series_in_HSE06": {"hydrostatic_pressure": {"volume_change_%": [-1.5, 0.0, 1.5], "pressure_GPa": [1.13, 0.0, -1.04], "band_gap_eV": [0.796, 0.74, 0.686], "charge_0": {"change_in_formation_energy_meV": [-156, 0, 132], "mean_distance_from_an_empty_site_of_Ge_to_its_neighbours_Å": [2.089, 2.129, 2.172]}, "charge_-1": {"change_in_formation_energy_meV": [-120, 0, 96], "mean_distance_from_an_empty_site_of_Ge_to_its_neighbours_Å": [2.109, 2.151, 2.196]}, "charge_-2": {"change_in_formation_energy_meV": [-137, 0, 114], "mean_distance_from_an_empty_site_of_Ge_to_its_neighbours_Å": [2.025, 2.061, 2.094]}, "(0/-1)_above_the_valence_band_eV": [0.198, 0.162, 0.127], "(-1/-2)_above_the_valence_band_eV": [0.428, 0.445, 0.462]}, "biaxial_strain_on_(0 0 1)_unless_another_is_named": {"strain_%": [-2.0, -1.0, 0.0, 1.0, 2.0], "stress_GPa": [-3.05, -1.47, 0.0, 1.36, 2.62], "volume_change_per_unit_strain": 1.3, "band_gap_eV": [0.715, 0.735, 0.74, 0.598, 0.45], "rise_of_the_valence_top_beyond_its_mean_slope_meV": [101, 48, 0, 91, 179], "what_spin–orbit_coupling_would_add_to_that_rise_meV": [1, 0, 0, -35, -54], "charge_0": {"plane": ["(0 0 1)", "(0 0 1)", null, "(0 1 0)", "(0 1 0)"], "change_in_formation_energy_meV": [-712, -326, 0, 27, 28], "mean_distance_from_an_empty_site_of_Ge_to_its_neighbours_Å": [2.074, 2.096, 2.129, 2.165, 2.199]}, "charge_-1": {"change_in_formation_energy_meV": [-365, -161, 0, -15, -62], "mean_distance_from_an_empty_site_of_Ge_to_its_neighbours_Å": [2.07, 2.11, 2.151, 2.191, 2.233]}, "charge_-2": {"plane": ["(0 1 0)", "(0 1 0)", null, "(0 0 1)", "(0 0 1)"], "change_in_formation_energy_meV": [-673, -311, 0, -128, -278], "mean_distance_from_an_empty_site_of_Ge_to_its_neighbours_Å": [2.008, 2.033, 2.061, 2.091, 2.127]}, "(0/-1)_above_the_valence_band_eV": [0.509, 0.327, 0.162, 0.12, 0.072], "(-1/-2)_above_the_valence_band_eV": [0.137, 0.295, 0.445, 0.331, 0.228], "notes": ["At -2% and -1%, the two levels of the charge -1 are in reverse order, so it isn't stable at any Fermi level there."]}, "uniaxial_stress_along_[1 1 0]_unless_another_is_named": {"strain_%": [-1.0, 0.0, 1.0], "stress_GPa": [-1.42, 0.0, 1.35], "volume_change_per_unit_strain": 0.64, "band_gap_eV": [0.639, 0.74, 0.616], "rise_of_the_valence_top_beyond_its_mean_slope_meV": [68, 0, 44], "what_spin–orbit_coupling_would_add_to_that_rise_meV": [-27, 0, -12], "charge_0": {"direction": ["[1 1 0]", null, "[1 0 -1]"], "change_in_formation_energy_meV": [-158, 0, 9], "mean_distance_from_an_empty_site_of_Ge_to_its_neighbours_Å": [2.111, 2.129, 2.146]}, "charge_-1": {"change_in_formation_energy_meV": [-124, 0, -7], "mean_distance_from_an_empty_site_of_Ge_to_its_neighbours_Å": [2.132, 2.151, 2.171]}, "charge_-2": {"direction": ["[1 0 -1]", null, "[1 1 0]"], "change_in_formation_energy_meV": [-241, 0, -85], "mean_distance_from_an_empty_site_of_Ge_to_its_neighbours_Å": [2.047, 2.061, 2.093]}, "(0/-1)_above_the_valence_band_eV": [0.197, 0.162, 0.146], "(-1/-2)_above_the_valence_band_eV": [0.327, 0.445, 0.367]}}, "run_times": ["r²SCAN relaxation and search for lower states of the perfect supercell, in the DFT code (256 atoms): 252 s on 32 vCPUs (AMD EPYC).", "r²SCAN relaxation, in the DFT code, 4 runs (255 atoms): 375 to 640 s each on 16 vCPUs (AMD EPYC).", "r²SCAN relaxation, in the DFT code, 6 runs (255 atoms): 320 to 666 s each on 32 vCPUs (AMD EPYC, Intel Xeon).", "HSE06 relaxation and search for lower states of the perfect supercell, in the DFT code (256 atoms): 84 s on one H200.", "HSE06 relaxation, in the DFT code, 6 runs (255 atoms): 21 to 91 s each on one H200.", "HSE06 relaxation and search for lower states, in the DFT code, 3 runs (255 atoms): 93 to 132 s each on one H200.", "HSE06 relaxations and searches for lower states under strain of the perfect supercell, in the DFT code, 5 runs (256 atoms): 146 to 286 s each on one H200.", "HSE06 relaxations and searches for lower states under strain, in the DFT code, 3 runs (255 atoms): 605 to 753 s each on one H200.", "DD-r²SCAN relaxation and search for lower states of the perfect supercell, in the DFT code (256 atoms): 108 s on one H200.", "DD-r²SCAN relaxation and search for lower states, in the DFT code, 3 runs (255 atoms): 129 to 157 s each on one H200.", "r²SCAN relaxation and search for lower states, in the DFT code, 3 runs (255 atoms): 528 to 913 s each on 32 vCPUs (AMD EPYC)."]}